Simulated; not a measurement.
{"formula": "Y2Ag4Al3", "space_group": "Fmmm", "property": "Bader charges", "method": {"name": "r²SCAN, with Bader's analysis of the density", "program": "our DFT code", "known_error": "In our tests on over 100 crystals, our DFT code's and VASP's mean charges of an element differed by 0.01 e in the median, and by about 0.3 e at most, in perchlorates, where our DFT code's match a calculation with all the electrons."}, "notes": ["Sites are numbered by element in the order of the structure's list, and are given only where an element's atoms differ by 0.05 e or more.", "A Bader charge is not an oxidation state: in a salt it's usually smaller, and in an alloy it also counts how the atoms share the space.", "Our own script averages the atoms' charges, and gives any maximum of the density on a bond between two like atoms of a non-metal or metalloid to those atoms.", "Electrons between the atoms, as in an electride, count as an atom's unless the density has a maximum there."], "structure": {"cell": {"a": 5.314, "b": 9.405, "c": 13.765}, "sites": [["Y", "8i", 0, 0, 0.369], ["Ag", "16m", 0, 0.1628, 0.1691], ["Al", "4a", 0, 0, 0], ["Al", "8e", 0.25, 0.25, 0]], "relaxed_in": "r²SCAN", "starting_structure": "a guess, made by putting other elements into another crystal's structure, and relaxing or resizing it with learned potentials"}, "values": {"mean_charges_e": {"Y": 1.64, "Ag": -0.85, "Al": 0.03}, "charges_of_unlike_sites_e": {"Al1": 0.09, "Al2": 0.01}, "mean_basin_volumes_Å3": {"Y": 15.9, "Ag": 22.7, "Al": 16.4}}, "ground_state": {"method": "r²SCAN", "program": "our DFT code", "energy_above_hull_meV_per_atom": 9, "magnetic_order": "none"}, "notes_on_the_results": {"notes": ["The remaining notes are on the crystal's structure and ground state.", "The crystal lies 9 meV per atom above another structure of this formula, one from our own calculations in space group C2/m."]}, "run_times": {"this_property": ["Our DFT code, r²SCAN single point with Bader charges (9 atoms, 600 k-points): 30 s on 4 vCPUs (AMD EPYC)."]}}